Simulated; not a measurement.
{"property": "segregation of a dopant, solute or vacancy to a planar fault", "host": "ZrN", "host_structure": "rock-salt", "fault": "coherent twin boundary through the cations on (1 1 1)", "guest": "Cl on a site of N", "series": ["Guests on sites of N at the coherent twin boundary through the cations on (1 1 1) in rock-salt ZrN"], "definition": "A segregation energy is that of the cell with the guest at a site, less that with it at the reference, 9.3 Å from the fault's middle. A negative one means that the fault binds the guest. The crystal is mirrored across the boundary.", "method": "r²SCAN, with plane waves and PAW, in a fixed periodic cell of 252 sites, in which the faults lie 19 Å apart and the guest 9.7 Å from its images. The learned potential PET-MAD, which knows no charge, relaxed 12 starts, with the guest or its neighbours pushed off each site. r²SCAN relaxed every atom, from each ideal site, keeping each start's symmetry. The plane waves faded out smoothly about a cutoff of 510 eV, with Gaussian smearing of 0.2 eV, and energies are taken to zero width. It was relaxed on 3×3×1 k-points, and its energy is on 8×8×2. The DFT code's search for lower electronic states ran on each final structure, on the coarser mesh, and included magnetic ones. PBEsol and RPBE repeated the main sites as single points on r²SCAN's structures, at 480 and 480 eV. The structures were scaled by 0.993 for PBEsol and 1.007 for RPBE, which brings the pure host to that functional's own volume. There is no spin–orbit coupling, and no vibration or temperature. Neighbours are listed out to 2.80 Å, or to 1.22 times the nearest one's distance if that is more.", "known_errors": "These segregation energies haven't been checked against measurements. Wider or longer cells, or denser k-meshes, moved the energies of ten substitutional solutes in nonmagnetic elemental metals by 0.005 eV (5%) on average, and at most by 0.02. Larger cells weren't tried in compounds. A search with three times the starts and no symmetry changed one of 13 cases drawn at random, none of them an interstitial, by over 0.01 eV. That was Ni in TiN, by 0.06, which can leave its site in several directions. A metal's expansion is an estimate, corrected by the finer mesh's stress and a guessed stiffness, and can differ by 0.05 Å from its relaxed structure's.", "doubts": ["Some of these results are doubtful; see the notes after them."], "segregation_energy_on_the_site_nearest_the_fault's_middle_eV": {"r2SCAN": -0.112, "PBEsol": -0.153, "RPBE": -0.089}, "agreement": "The methods agree on the sign. They span 0.064, or 54% of their mean size.", "sites": [{"height_ang": -1.4, "segregation_energy_eV": {"r2SCAN": -0.112, "PBEsol": -0.153, "RPBE": -0.089}, "r2SCAN": {"without_the_guest": {"neighbours_ang": "3 Zr at 2.266, 3 Zr at 2.339", "bader_charge_e": -1.92}, "neighbours_ang": "3 Zr at 2.504, 3 Zr at 2.525, 1 N at 2.828", "move_off_the_site_ang": 0.02, "bader_charge_e": -1.04, "segregation_on_the_coarser_mesh_eV": -0.16}}, {"height_ang": -3.99, "segregation_energy_eV": {"r2SCAN": 0.071, "PBEsol": 0.066, "RPBE": 0.052}, "r2SCAN": {"without_the_guest": {"neighbours_ang": "3 Zr at 2.285, 3 Zr at 2.311", "bader_charge_e": -1.97}, "neighbours_ang": "6 Zr at 2.550", "move_off_the_site_ang": 0.02, "bader_charge_e": -0.97, "segregation_on_the_coarser_mesh_eV": 0.018}}, {"height_ang": -6.66, "segregation_energy_eV": {"r2SCAN": 0.16}, "r2SCAN": {"without_the_guest": {"neighbours_ang": "6 Zr at 2.288", "bader_charge_e": -1.98}, "neighbours_ang": "6 Zr at 2.535", "move_off_the_site_ang": 0.01, "bader_charge_e": -1.02, "segregation_on_the_coarser_mesh_eV": 0.07}}, {"height_ang": -9.3, "role": "the reference", "stands_at_eV": 0.0, "r2SCAN": {"without_the_guest": {"neighbours_ang": "6 Zr at 2.297", "bader_charge_e": -1.98}, "neighbours_ang": "6 Zr at 2.546", "move_off_the_site_ang": 0.0, "bader_charge_e": -0.99}}], "change_in_the_fault's_energy_for_each_percent_of_those_sites_mJ_per_m2": {"about": "It's an estimate for dilute guests spread at random, with no segregation. One part sums the energies on the 4 atomic planes of N nearest the fault, and is uncertain by about 11.3, from the reference alone. The other is from the fault's own stress, as each per cent changes the lattice by +0.164%, taken as alike along all axes.", "r2SCAN": 7.3, "its_parts": {"from_the_sites": -1.4, "from_the_lattice": 8.7}}, "relaxation_volume_at_the_reference_from_the_cell's_pressure_r2SCAN_ang3": 11.9, "clean_fault_r2SCAN": {"energy_mJ_per_m2": 43.8, "expansion_along_the_normal_ang": 0.08, "volume_for_each_site_ang3": 12.1}, "perfect_crystal_r2SCAN": {"space_group": "Fm-3m (225)", "unstrained_cell_to_which_the_indices_refer": {"a_ang": 4.586, "b_ang": 4.586, "c_ang": 4.586, "alpha": 90.0, "beta": 90.0, "gamma": 90.0}, "bulk_modulus_at_fixed_shape_and_sites_GPa": 262}, "structures_r2SCAN": {"about": "The atoms are those nearest the guest, in Å from it, with z along the fault's normal.", "cell_ang": [[9.729, 0.0, 0.0], [-4.864, 8.425, 0.0], [0.0, 0.0, 37.212]], "at_a_height_of_-1.4_ang": ["Cl 0.000 0.000 0.000", "Zr 1.735 1.002 1.502", "Zr 0.000 -2.004 1.502", "Zr -1.735 1.002 1.502", "Zr 1.784 -1.030 -1.460", "Zr 0.000 2.060 -1.460", "Zr -1.784 -1.030 -1.460", "N 0.000 0.000 2.828", "N 1.627 0.939 -2.630", "N 0.000 -1.879 -2.630", "N -1.627 0.939 -2.630", "N 1.620 2.800 -0.002", "N -1.615 -2.803 -0.002", "N 3.235 0.003 -0.002", "N 1.615 -2.803 -0.002", "N -3.235 0.003 -0.002", "N -1.620 2.800 -0.002", "Zr 3.231 1.866 -1.307", "Zr 0.000 -3.731 -1.307", "Zr -3.231 1.866 -1.307", "Zr 0.000 0.000 -3.963", "Zr 3.240 -1.870 1.393", "Zr 0.000 3.741 1.393", "Zr -3.240 -1.870 1.393"], "at_the_reference": ["Cl 0.000 0.000 0.000", "Zr 1.792 1.034 1.484", "Zr 0.000 -2.069 1.484", "Zr 1.792 -1.034 -1.484", "Zr -1.792 1.034 1.484", "Zr 0.000 2.069 -1.484", "Zr -1.792 -1.034 -1.484", "N 1.612 2.792 0.000", "N -1.612 -2.792 0.000", "N 3.224 0.000 0.000", "N 1.612 -2.792 0.000", "N -3.224 0.000 0.000", "N -1.612 2.792 0.000", "N 1.618 0.934 -2.649", "N 1.618 -0.934 2.649", "N 0.000 -1.868 -2.649", "N 0.000 1.868 2.649", "N -1.618 0.934 -2.649", "N -1.618 -0.934 2.649", "Zr 3.238 1.869 -1.335", "Zr 0.000 -3.738 -1.335", "Zr -3.238 1.869 -1.335", "Zr 3.238 -1.869 1.335", "Zr 0.000 3.738 1.335", "Zr -3.238 -1.869 1.335", "Zr 0.000 0.000 3.972", "Zr 0.000 0.000 -3.972"]}, "notes_on_the_results": {"doubts": ["The two farthest sites differ by 0.160 eV, or 143% of the largest energy near the fault, so the reference is that uncertain."]}, "run_times": ["r²SCAN relaxation of the perfect crystal, in the DFT code (2 atoms): 22 s on 8 vCPUs (AMD EPYC).", "a search of a boundary's structures on the learned potential PET-MAD (28 atoms): 44 s on 16 vCPUs (Intel Xeon).", "r²SCAN relaxation of a fault, with single points of it and of the perfect crystal, in the DFT code (28 atoms): 509 s on 16 vCPUs (AMD EPYC).", "a search of a guest's sites and forms on the learned potential PET-MAD (252 atoms): 77 s on 16 vCPUs (Intel Xeon).", "r²SCAN runs of the wide cell without a guest, in the DFT code, 2 runs (252 atoms): 544 to 936 s each on 16 vCPUs (AMD EPYC, Intel Xeon).", "r²SCAN relaxation and single point of a guest at one site, in the DFT code, 4 runs (252 atoms): 839 to 2,420 s each on 32 vCPUs (AMD EPYC).", "PBEsol search for the perfect crystal's volume, in the DFT code (2 atoms): 23 s on 8 vCPUs (Intel Xeon).", "PBEsol single points on r²SCAN's structures, in the DFT code (252 atoms): 957 s on 16 vCPUs (Intel Xeon 6975P-C).", "PBEsol single points on r²SCAN's structures, in the DFT code, 2 runs (252 atoms): 33 to 48 s each on one H100.", "RPBE search for the perfect crystal's volume, in the DFT code (2 atoms): 23 s on 8 vCPUs (Intel Xeon).", "RPBE single points on r²SCAN's structures, in the DFT code, 3 runs (252 atoms): 2,003 to 3,165 s each on 16 vCPUs (AMD EPYC 9755, Intel Xeon)."]}